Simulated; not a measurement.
{"formula": "Ti2O", "space_group": "Pnnm", "property": "plasma frequency and Fermi velocity", "method": {"name": "r²SCAN", "program": "The DFT code and BoltzTraP2 26.3.1", "known_error": "In our tests on 28 metals, its plasma frequencies missed the measured ones by 13% in the median and were mostly too high, most of all in the magnets Fe and FeSn, at 1.7 and 2.6 times the measured."}, "notes": ["BoltzTraP2 interpolated the bands from 165 irreducible k-points. The sums over the Fermi surface are at 300 K, without spin–orbit coupling. The plasma frequency is Drude's, unscreened. All electrons are taken to have one mean free path λ, which isn't calculated. Correlations that make electrons heavier are left out."], "values": {"plasma_frequency_eV": 2.36, "rms_fermi_velocity_1e5_m_per_s": 2.67, "resistivity_times_mean_free_path_1e-16_ohm_m2": 24.9, "lowest_plasma_frequency_eV": 1.42, "highest_plasma_frequency_eV": 3.25, "resistivity_times_mean_free_path_along_best_axis_1e-16_ohm_m2": 15.0, "resistivity_times_mean_free_path_along_worst_axis_1e-16_ohm_m2": 56.1}, "structure": {"cell": {"a": 4.76, "b": 5.108, "c": 8.936}, "sites": [["Ti", "4g", 0.2712, 0.3246, 0], ["Ti", "8h", 0.2439, 0.3364, 0.3299], ["O", "2a", 0, 0, 0], ["O", "4f", 0, 0.5, 0.1578]], "relaxed_in": "r²SCAN", "starting_structure": "a guess, made by putting other elements into another crystal's structure, and relaxing or resizing it with learned potentials"}, "ground_state": {"method": "r²SCAN", "program": "dft", "energy_above_hull_meV_per_atom": 0, "magnetic_order": "none"}, "notes_on_the_results": {"notes": ["The plasma frequency is 3.25 eV along a, 2.04 along b and 1.42 along c, with a root mean square of 2.36. On their own k-mesh, these sums have 0.36 states per eV and atom at the Fermi level.", "The resistivity times λ is 15.0 × 10⁻¹⁶ Ω m² along a, 27.8 along b and 56.1 along c, with a harmonic mean of 24.9."]}, "run_times": {"this_property": ["r²SCAN single point with band energies, 3 runs (18 atoms, 192 k-points): from 11 s (bands at 72 k-points) to 30 s (bands at 320 k-points) on 16 vCPUs (AMD EPYC), summing to 58 s.", "BoltzTraP2, band interpolation and Boltzmann transport, 2 runs (18 atoms): 3 s (9 bands, 72 irreducible k-points) and 4 s (10 bands, 165 irreducible k-points) on 4 vCPUs (AMD EPYC).", "Together these used 16 vCPU-minutes."]}}